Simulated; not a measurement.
{"subject": "Diffusion of Zn along the Σ3 (112)[1-10] symmetric tilt boundary of Mo (bcc)", "series": ["Solutes and the host's own atoms diffusing along the Σ3 (112)[1-10] symmetric tilt boundary of Mo (bcc), in which the moving element changes", "Diffusion of Zn along grain boundaries of Mo (bcc), in which the boundary changes", "Diffusion of Zn along the Σ3 (112)[1-10] symmetric tilt boundary of metals, in which the host changes"], "method": "Plane-wave PAW r²SCAN, at a cutoff of 450 eV, with no spin–orbit coupling, zero-point energy, tunnelling or entropy. The periodic cell has 120 sites and one defect, 8.9 Å from its images. Its size is fixed, as are the atoms at its second boundary, 12.9 Å away. The perfect crystal's cell has 128 sites, and meshes that are about as dense. A learned potential proposed the defect's forms and the hops between them, some of several atoms at once, within about 4.5 Å of the boundary. An optimiser of ours then relaxed on r²SCAN's forces the forms that might be lowest, and the forms and saddles of the lowest routes, aiming at 0.03 eV/Å, on 6 k-points and with a Gaussian smearing of 0.25 eV. Those runs had no spin. It passed by those of the host's hops that the potential, corrected by the case's DFT results, put about 0.3 eV or more under their route's top. Hops in which atoms pass from site to site in a ring round the cell were left out. Each relaxed hop was traced from end to end, in steps that move no atom by more than about 1 Å, so a short one may have no points but its ends and its top. No frequencies were calculated. Each energy is a single point on 30 k-points, with a search for lower electronic states, extrapolated from a smearing of 0.15 eV. There the program solves a few k-points and interpolates to the rest, and the search's trials take a coarser mesh. The other methods are such single points on r²SCAN's deciding structures, on 30 k-points, scaled to their own volume of Mo: PBEsol (300 eV, lengths × 0.9932) and RPBE (300 eV, lengths × 1.008). Lengths, charges and moments are r²SCAN's. A route is a chain of hops that carries Zn on without end, at least partly along the named direction, and its migration barrier is its highest point over that defect's lowest form. A guest and its vacancy or extra atom travel together, within about half the cell's width, so routes on which they part are left out. Each activation energy counts from the lowest state in its own cell, so where the boundary binds the mover it can have a higher one than the crystal and still carry more. An activation energy adds the cost of forming that defect from the lowest state of Zn in the same cell, with the host's atoms taken from or given to the perfect crystal.", "known_errors": "In random cases without a gap, a second search, twice as hard and on another potential, changed the easiest direction's value by 0.03 eV on average (2% of the mean value), and by over 0.1 eV in 4 of 32, and the other direction's by 0.02 eV on average (1% of the mean value), and by over 0.1 eV in 3 of 32. In tests, mostly of metals' grain boundaries, a new search in a cell of about twice the area changed the easiest direction's value by 0.15 eV on average (8% of the mean value), and by over 0.1 eV in 7 of 12, and the other direction's by 0.13 eV on average (6% of the mean value), and by over 0.1 eV in 3 of 11. One ordered boundary or interface at 0 K isn't a real one, which is more disordered and has many routes.", "lab_check": "This sort missed its lab check, of activation energies in metals. Differences between guests in one metal were off by 0.41 eV, or 148% of their measured size. Differences between metals' self-diffusion were off by 0.50 eV, or 54% of their measured size. Most guests' measurements are of the triple product, which includes segregation, and were compared with the route's top over the guest in the perfect crystal. The median of three of our higher-energy boundaries stood for a polycrystal. Each was taken in its easiest direction, though a real polycrystal needs the harder ones too.", "clean_boundary": {"method": "r²SCAN", "crystal": "bcc", "sigma": 3, "disorientation_deg": 60.0, "energy_J_m2": 0.627, "excess_volume_A": 0.07, "work_of_separation_J_m2": 5.64, "roomiest_hole_radius_A": 1.95, "roomiest_hole_radius_in_the_bulk_A": 1.76, "repeat_in_coincidence_cells": 1, "found_by": "A search of 3,682 trials on interatomic potentials, ranked by the learned PET-MAD, varied the grains' slide, the boundary's number of atoms and its repeat, at the crystal's composition. r²SCAN relaxed the lowest candidates, and this is the lowest of those that ended soundly, or the simplest that ties with it."}, "in_the_perfect_crystal": [{"defect": "Zn on a site", "searched": {"PET-MAD": {"starts": 5, "forms": 1}, "r²SCAN": {"forms": 1}}, "forms": [{"form": "A", "Zn": {"neighbours_A": {"Mo": [2.76, 2.76, 2.76, 2.76, 2.76, 2.76, 2.76, 2.76, 3.11, 3.11, 3.11, 3.11, 3.11, 3.11]}, "next_atom_beyond_those_A": 4.46, "Voronoi_volume_A3": 15.9, "from_the_nearest_Mo_site_A": 0.0, "Bader_charge_e": -0.15}, "over_the_lowest_form_eV": {"r²SCAN": 0.0}}], "lowest_form_over_the_lowest_state_of_Zn_here_eV": {"r²SCAN": 0.0, "PBEsol": 0.0, "RPBE": 0.0}}, {"defect": "Zn in place of Mo, with one Mo vacancy", "searched": {"PET-MAD": {"starts": 25, "forms": 5, "paths": 11}, "r²SCAN": {"forms": 3, "paths": 3}}, "forms": [{"form": "A", "Zn": {"neighbours_A": {"Mo": [2.72, 2.72, 2.72, 2.78, 2.79, 2.79, 2.9, 3.01, 3.01, 3.01, 3.2, 3.21, 3.21]}, "next_atom_beyond_those_A": 4.3, "Voronoi_volume_A3": 17.6, "from_the_nearest_Mo_site_A": 0.16, "Bader_charge_e": -0.15}, "emptiest_Mo_site_before_it_was_emptied": {"neighbours_A": {"Mo": [2.73, 2.73, 2.73, 2.73, 2.73, 2.73, 2.73, 2.73, 3.15, 3.15, 3.15, 3.15, 3.15, 3.15]}, "next_atom_beyond_those_A": 4.46, "Voronoi_volume_A3": 15.6}, "nearest_atom_to_that_site_now_A": 2.57, "Zn_to_that_A": 2.57, "over_the_lowest_form_eV": {"r²SCAN": 0.0}}, {"form": "B", "Zn": {"neighbours_A": {"Mo": [2.75, 2.75, 2.75, 2.75, 2.76, 2.76, 2.76, 2.76, 3.1, 3.1, 3.1, 3.1, 3.12]}, "next_atom_beyond_those_A": 4.43, "Voronoi_volume_A3": 16.2, "from_the_nearest_Mo_site_A": 0.01, "Bader_charge_e": -0.24}, "emptiest_Mo_site_before_it_was_emptied": {"neighbours_A": {"Mo": [2.73, 2.73, 2.73, 2.73, 2.73, 2.73, 2.73, 2.73, 3.15, 3.15, 3.15, 3.15, 3.15, 3.15]}, "next_atom_beyond_those_A": 4.46, "Voronoi_volume_A3": 15.6}, "nearest_atom_to_that_site_now_A": 2.71, "Zn_to_that_A": 3.14, "over_the_lowest_form_eV": {"r²SCAN": 0.38}}], "lowest_form_over_the_lowest_state_of_Zn_here_eV": {"r²SCAN": 2.88, "PBEsol": 2.82, "RPBE": 2.58}, "main_hops": [{"hop": 1, "between_forms": ["A", "A"], "atoms_that_move_A": [["Zn", 2.4]], "Zn_at_the_top": {"neighbours_A": {"Mo": [2.65, 2.65, 2.65, 2.65, 2.65, 2.65]}, "next_atom_beyond_those_A": 3.39, "Voronoi_volume_A3": 19.3, "Bader_charge_e": -0.09}, "top_over_its_two_ends_eV": {"r²SCAN": [0.5, 0.5]}, "top_over_the_lowest_form_eV": {"r²SCAN": 0.5}}, {"hop": 2, "between_forms": ["A", "B"], "atoms_that_move_A": [["Mo", 2.68]], "Mo_at_the_top": {"neighbours_A": {"Mo": [2.63, 2.63, 2.67, 2.69, 2.7], "Zn": [2.68]}, "next_atom_beyond_those_A": 3.25, "Voronoi_volume_A3": 19.2, "Bader_charge_e": 0.14}, "top_over_its_two_ends_eV": {"r²SCAN": [1.48, 1.1]}, "top_over_the_lowest_form_eV": {"r²SCAN": 1.48}}], "lowest_route_in_any_direction": {"hops_in_a_repeat": 5, "repeat_A": 2.74, "highest_hop": 2, "migration_barrier_eV": {"r²SCAN": 1.48, "PBEsol": 1.36, "RPBE": 1.33}}}, {"defect": "Zn as an interstitial, or on a site beside an interstitial Mo atom", "not_calculated": "The learned potential put this defect's forms, and any routes that it found, over 1 eV above another's."}], "at_the_boundary": [{"defect": "Zn on a site", "searched": {"PET-MAD": {"starts": 20, "forms": 4}, "r²SCAN": {"forms": 3}}, "forms": [{"form": "A", "Zn": {"height_A": 1.38, "neighbours_A": {"Mo": [2.69, 2.71, 2.72, 2.72, 2.75, 2.76, 2.81, 2.81, 3.03, 3.1, 3.1, 3.13, 3.13]}, "next_atom_beyond_those_A": 3.83, "Voronoi_volume_A3": 15.9, "from_the_nearest_Mo_site_A": 0.05, "Bader_charge_e": -0.2}, "over_the_lowest_form_eV": {"r²SCAN": 0.0}}], "lowest_form_over_the_lowest_state_of_Zn_here_eV": {"r²SCAN": 0.0, "PBEsol": 0.0, "RPBE": 0.0}}, {"defect": "Zn in place of Mo, with one Mo vacancy", "searched": {"PET-MAD": {"starts": 111, "forms": 88, "paths": 194}, "r²SCAN": {"forms": 13, "paths": 10}}, "forms": [{"form": "A", "Zn": {"height_A": 1.34, "neighbours_A": {"Mo": [2.65, 2.67, 2.67, 2.8, 2.85, 2.85, 2.91, 2.97, 2.98, 2.99]}, "next_atom_beyond_those_A": 3.29, "Voronoi_volume_A3": 17.8, "from_the_nearest_Mo_site_A": 0.29, "Bader_charge_e": -0.17}, "emptiest_Mo_site_before_it_was_emptied": {"height_A": 1.36, "neighbours_A": {"Mo": [2.69, 2.71, 2.71, 2.72, 2.73, 2.73, 2.77, 2.77, 3.13, 3.14, 3.14, 3.17, 3.17]}, "next_atom_beyond_those_A": 3.85, "Voronoi_volume_A3": 15.9}, "nearest_atom_to_that_site_now_A": 2.43, "Zn_to_that_A": 2.43, "over_the_lowest_form_eV": {"r²SCAN": 0.0}}, {"form": "B", "Zn": {"height_A": 1.37, "neighbours_A": {"Mo": [2.67, 2.68, 2.75, 2.76, 2.76, 2.77, 2.92, 2.98, 2.98, 3.15, 3.24, 3.25]}, "next_atom_beyond_those_A": 3.66, "Voronoi_volume_A3": 17.8, "from_the_nearest_Mo_site_A": 0.16, "Bader_charge_e": -0.16}, "emptiest_Mo_site_before_it_was_emptied": {"height_A": 1.36, "neighbours_A": {"Mo": [2.69, 2.71, 2.71, 2.72, 2.73, 2.73, 2.77, 2.77, 3.13, 3.14, 3.14, 3.17, 3.17]}, "next_atom_beyond_those_A": 3.85, "Voronoi_volume_A3": 15.9}, "nearest_atom_to_that_site_now_A": 2.57, "Zn_to_that_A": 2.57, "over_the_lowest_form_eV": {"r²SCAN": 0.04}}, {"form": "C", "Zn": {"height_A": 1.4, "neighbours_A": {"Mo": [2.68, 2.7, 2.71, 2.71, 2.79, 2.8, 2.8, 2.82, 2.99, 3.1, 3.1, 3.12, 3.12]}, "next_atom_beyond_those_A": 3.85, "Voronoi_volume_A3": 15.9, "from_the_nearest_Mo_site_A": 0.05, "Bader_charge_e": -0.19}, "emptiest_Mo_site_before_it_was_emptied": {"height_A": 1.36, "neighbours_A": {"Mo": [2.69, 2.71, 2.71, 2.72, 2.73, 2.73, 2.77, 2.77, 3.13, 3.14, 3.14, 3.17, 3.17]}, "next_atom_beyond_those_A": 3.85, "Voronoi_volume_A3": 15.9}, "nearest_atom_to_that_site_now_A": 2.55, "Zn_to_that_A": 4.45, "over_the_lowest_form_eV": {"r²SCAN": 0.06}}, {"form": "D", "Zn": {"height_A": 1.36, "neighbours_A": {"Mo": [2.67, 2.71, 2.71, 2.72, 2.75, 2.79, 2.81, 2.82, 3.01, 3.08, 3.08, 3.12, 3.12]}, "next_atom_beyond_those_A": 3.92, "Voronoi_volume_A3": 15.8, "from_the_nearest_Mo_site_A": 0.08, "Bader_charge_e": -0.24}, "emptiest_Mo_site_before_it_was_emptied": {"height_A": 1.36, "neighbours_A": {"Mo": [2.69, 2.71, 2.71, 2.72, 2.73, 2.73, 2.77, 2.77, 3.13, 3.14, 3.14, 3.17, 3.17]}, "next_atom_beyond_those_A": 3.85, "Voronoi_volume_A3": 15.9}, "nearest_atom_to_that_site_now_A": 2.57, "Zn_to_that_A": 3.79, "over_the_lowest_form_eV": {"r²SCAN": 0.18}}, {"form": "E", "Zn": {"height_A": 2.52, "neighbours_A": {"Mo": [2.72, 2.73, 2.74, 2.77, 2.77, 2.78, 2.91, 2.97, 3.01, 3.04, 3.19, 3.21, 3.21]}, "next_atom_beyond_those_A": 4.26, "Voronoi_volume_A3": 17.6, "from_the_nearest_Mo_site_A": 0.17, "Bader_charge_e": -0.16}, "emptiest_Mo_site_before_it_was_emptied": {"height_A": 1.36, "neighbours_A": {"Mo": [2.69, 2.71, 2.71, 2.72, 2.73, 2.73, 2.77, 2.77, 3.13, 3.14, 3.14, 3.17, 3.17]}, "next_atom_beyond_those_A": 3.85, "Voronoi_volume_A3": 15.9}, "nearest_atom_to_that_site_now_A": 2.54, "Zn_to_that_A": 2.54, "over_the_lowest_form_eV": {"r²SCAN": 0.19}}, {"form": "F", "Zn": {"height_A": 1.46, "neighbours_A": {"Mo": [2.69, 2.71, 2.73, 2.78, 2.78, 2.78, 2.92, 2.96, 2.98, 3.0, 3.23, 3.25]}, "next_atom_beyond_those_A": 3.8, "Voronoi_volume_A3": 17.8, "from_the_nearest_Mo_site_A": 0.24, "Bader_charge_e": -0.2}, "emptiest_Mo_site_before_it_was_emptied": {"height_A": 2.61, "neighbours_A": {"Mo": [2.71, 2.71, 2.72, 2.73, 2.73, 2.73, 2.73, 2.76, 3.14, 3.14, 3.14, 3.14, 3.15, 3.19]}, "next_atom_beyond_those_A": 4.44, "Voronoi_volume_A3": 15.6}, "nearest_atom_to_that_site_now_A": 2.48, "Zn_to_that_A": 2.48, "over_the_lowest_form_eV": {"r²SCAN": 0.27}}, {"form": "G", "Zn": {"height_A": 1.19, "neighbours_A": {"Mo": [2.73, 2.76, 2.76, 2.76, 2.77, 2.81, 2.87, 3.04, 3.04, 3.16, 3.19, 3.19]}, "next_atom_beyond_those_A": 3.63, "Voronoi_volume_A3": 18.3, "from_the_nearest_Mo_site_A": 0.19, "Bader_charge_e": -0.16}, "emptiest_Mo_site_before_it_was_emptied": {"height_A": 1.36, "neighbours_A": {"Mo": [2.69, 2.71, 2.71, 2.72, 2.73, 2.73, 2.77, 2.77, 3.13, 3.14, 3.14, 3.17, 3.17]}, "next_atom_beyond_those_A": 3.85, "Voronoi_volume_A3": 15.9}, "nearest_atom_to_that_site_now_A": 2.54, "Zn_to_that_A": 2.54, "over_the_lowest_form_eV": {"r²SCAN": 0.28}}, {"form": "H", "Zn": {"height_A": 2.6, "neighbours_A": {"Mo": [2.73, 2.75, 2.75, 2.75, 2.75, 2.77, 2.77, 2.77, 3.06, 3.09, 3.09, 3.1, 3.13]}, "next_atom_beyond_those_A": 4.43, "Voronoi_volume_A3": 16.1, "from_the_nearest_Mo_site_A": 0.02, "Bader_charge_e": -0.25}, "emptiest_Mo_site_before_it_was_emptied": {"height_A": 1.36, "neighbours_A": {"Mo": [2.69, 2.71, 2.71, 2.72, 2.73, 2.73, 2.77, 2.77, 3.13, 3.14, 3.14, 3.17, 3.17]}, "next_atom_beyond_those_A": 3.85, "Voronoi_volume_A3": 15.9}, "nearest_atom_to_that_site_now_A": 2.55, "Zn_to_that_A": 3.16, "over_the_lowest_form_eV": {"r²SCAN": 0.52}}, {"form": "I", "Zn": {"height_A": 2.61, "neighbours_A": {"Mo": [2.72, 2.72, 2.75, 2.76, 2.77, 2.77, 2.91, 2.96, 2.97, 3.01, 3.2, 3.2, 3.26]}, "next_atom_beyond_those_A": 4.3, "Voronoi_volume_A3": 17.4, "from_the_nearest_Mo_site_A": 0.17, "Bader_charge_e": -0.17}, "emptiest_Mo_site_before_it_was_emptied": {"height_A": 2.61, "neighbours_A": {"Mo": [2.71, 2.71, 2.72, 2.73, 2.73, 2.73, 2.73, 2.76, 3.14, 3.14, 3.14, 3.14, 3.15, 3.19]}, "next_atom_beyond_those_A": 4.44, "Voronoi_volume_A3": 15.6}, "nearest_atom_to_that_site_now_A": 2.56, "Zn_to_that_A": 2.56, "over_the_lowest_form_eV": {"r²SCAN": 0.54}}], "lowest_form_over_the_lowest_state_of_Zn_here_eV": {"r²SCAN": 2.55, "PBEsol": 2.55, "RPBE": 2.3}, "main_hops": [{"hop": 1, "between_forms": ["A", "B"], "atoms_that_move_A": [["Zn", 2.27]], "Zn_at_the_top": {"height_A": 1.25, "neighbours_A": {"Mo": [2.64, 2.64, 2.66, 2.7, 2.7, 2.78, 2.92]}, "next_atom_beyond_those_A": 3.28, "Voronoi_volume_A3": 19.0, "Bader_charge_e": -0.13}, "top_over_its_two_ends_eV": {"r²SCAN": [0.23, 0.19]}, "top_over_the_lowest_form_eV": {"r²SCAN": 0.23}}, {"hop": 2, "between_forms": ["E", "F"], "atoms_that_move_A": [["Zn", 2.31]], "Zn_at_the_top": {"height_A": 1.94, "neighbours_A": {"Mo": [2.65, 2.65, 2.66, 2.66, 2.67, 2.68]}, "next_atom_beyond_those_A": 3.31, "Voronoi_volume_A3": 19.1, "Bader_charge_e": -0.12}, "top_over_its_two_ends_eV": {"r²SCAN": [0.47, 0.39]}, "top_over_the_lowest_form_eV": {"r²SCAN": 0.66}}, {"hop": 3, "between_forms": ["G", "D"], "atoms_that_move_A": [["Mo", 2.67]], "Mo_at_the_top": {"height_A": 1.32, "neighbours_A": {"Mo": [2.62, 2.64, 2.64, 2.76, 2.76, 2.88, 3.12, 3.12], "Zn": [2.97]}, "next_atom_beyond_those_A": 3.61, "Voronoi_volume_A3": 19.0, "Bader_charge_e": 0.09}, "top_over_its_two_ends_eV": {"r²SCAN": [1.06, 1.16]}, "top_over_the_lowest_form_eV": {"r²SCAN": 1.34}}, {"hop": 4, "between_forms": ["B", "one that isn't listed"], "atoms_that_move_A": [["Mo", 2.55]], "Mo_at_the_top": {"height_A": 2.04, "neighbours_A": {"Mo": [2.6, 2.65, 2.67, 2.71, 2.73], "Zn": [2.72]}, "next_atom_beyond_those_A": 3.19, "Voronoi_volume_A3": 19.1, "Bader_charge_e": 0.13}, "top_over_the_lowest_form_eV": {"r²SCAN": 1.45}}, {"hop": 5, "between_forms": ["H", "I"], "atoms_that_move_A": [["Mo", 2.62]], "Mo_at_the_top": {"height_A": 1.85, "neighbours_A": {"Mo": [2.61, 2.65, 2.67, 2.7, 2.73], "Zn": [2.68]}, "next_atom_beyond_those_A": 3.13, "Voronoi_volume_A3": 18.9, "Bader_charge_e": 0.11}, "top_over_its_two_ends_eV": {"r²SCAN": [1.02, 1.01]}, "top_over_the_lowest_form_eV": {"r²SCAN": 1.55}}], "lowest_route_along_[1-10]": {"hops_in_a_repeat": 14, "repeat_A": {"[1-10]": 4.46, "[11-1]": 0.0}, "highest_hop": 5, "migration_barrier_eV": {"r²SCAN": 1.55, "PBEsol": 1.44, "RPBE": 1.41}}, "lowest_route_along_[11-1]": {"hops_in_a_repeat": 5, "repeat_A": {"[1-10]": 0.0, "[11-1]": 2.73}, "highest_hop": 3, "migration_barrier_eV": {"r²SCAN": 1.34, "PBEsol": 1.24, "RPBE": 1.19}}}, {"defect": "Zn as an interstitial, or on a site beside an interstitial Mo atom", "not_calculated": "The learned potential put this defect's forms, and any routes that it found, over 1 eV above another's."}], "result": {"in the perfect crystal": {"carried_in_r²SCAN_by": "Zn in place of Mo, with one Mo vacancy", "activation_energy_eV": {"r²SCAN": 4.35, "PBEsol": 4.18, "RPBE": 3.92}}, "along [1-10]": {"carried_in_r²SCAN_by": "Zn in place of Mo, with one Mo vacancy", "activation_energy_eV": {"r²SCAN": 4.09, "PBEsol": 3.98, "RPBE": 3.71}}, "along [11-1]": {"carried_in_r²SCAN_by": "Zn in place of Mo, with one Mo vacancy", "activation_energy_eV": {"r²SCAN": 3.89, "PBEsol": 3.79, "RPBE": 3.49}}, "segregation_energy_eV_negative_if_bound": {"r²SCAN": -0.2, "PBEsol": -0.16, "RPBE": -0.16}, "easiest_top_over_the_lowest_state_in_the_perfect_crystal_eV": {"r²SCAN": 3.69, "PBEsol": 3.63, "RPBE": 3.33}, "easiest_direction_less_the_perfect_crystal_eV": {"r²SCAN": -0.47, "PBEsol": -0.39, "RPBE": -0.43}, "agreement": "The methods agree on the sign. In r²SCAN, PBEsol and RPBE the activation energy is lower along the boundary. They span 0.08 eV, or 17% of the largest.", "with_the_segregation_energy_counted": {"about": "That difference plus the segregation energy is the change in the activation energy of the flux of Zn, while it's dilute and in equilibrium with the perfect crystal. A strongly bound one soon fills its sites, and then gains less.", "easiest_direction_less_the_perfect_crystal_eV": {"r²SCAN": -0.67, "PBEsol": -0.55, "RPBE": -0.59}, "agreement": "The methods agree on the sign. In r²SCAN, PBEsol and RPBE that flux has a lower activation energy along the boundary. They span 0.12 eV, or 18% of the largest."}, "log10_rates": {"about": "The common logarithm of (kT/h) exp(−E/kT), per second, with that activation energy as E. The prefactor is assumed, and entropies and correlation are left out, so it may be off by a few powers of ten.", "at_100_C": {"easiest direction": {"r²SCAN": -39.6, "PBEsol": -38.3, "RPBE": -34.2, "spread": 5.4}, "perfect crystal": {"r²SCAN": -45.9, "PBEsol": -43.6, "RPBE": -40.1, "spread": 5.8}}, "at_400_C": {"easiest direction": {"r²SCAN": -16.0, "PBEsol": -15.2, "RPBE": -13.0, "spread": 3.0}, "perfect crystal": {"r²SCAN": -19.4, "PBEsol": -18.1, "RPBE": -16.2, "spread": 3.2}}}}, "structures": {"of": "Zn in place of Mo, with one Mo vacancy, at the boundary, relaxed in r²SCAN", "cell_A": [[8.9117, 0.0, 0.0], [4.4559, 8.186, 0.0], [0.0, 0.0, 25.8702]], "boundary_at_z_A": 12.94, "symbols": "Mo Mo Mo Mo Mo Mo Mo Mo Mo Mo Mo Mo Mo Mo Mo Mo Mo Mo Mo Mo Mo Mo Mo Mo Mo Mo Mo Mo Mo Mo Mo Mo Mo Mo Mo Mo Mo Mo Mo Mo Mo Mo Mo Mo Mo Mo Mo Mo Mo Mo Mo Mo Mo Mo Mo Mo Mo Mo Mo Mo Mo Mo Mo Mo Mo Mo Mo Mo Mo Mo Mo Mo Mo Mo Mo Mo Mo Mo Mo Mo Mo Mo Mo Mo Mo Mo Mo Mo Mo Mo Mo Mo Mo Mo Mo Mo Mo Mo Mo Mo Mo Mo Mo Mo Mo Mo Mo Mo Mo Mo Mo Mo Mo Mo Mo Mo Mo Mo Zn", "lowest_form_A": [[2.23, 0.47, 0.0], [0.0, 2.27, 1.36], [0.0, 2.27, 24.51], [6.68, 0.47, 0.0], [4.46, 2.27, 1.36], [4.46, 2.27, 24.51], [6.68, 3.2, 0.0], [4.46, 5.0, 1.36], [4.46, 5.0, 24.51], [6.68, 5.92, 0.0], [4.46, 7.73, 1.36], [4.46, 7.73, 24.51], [11.14, 3.2, 0.0], [8.91, 5.0, 1.36], [8.91, 5.0, 24.51], [11.14, 5.92, 0.0], [8.91, 7.73, 1.36], [8.91, 7.73, 24.51], [2.23, 1.37, 2.62], [-0.0, 0.45, 3.91], [2.22, 2.28, 5.2], [-0.0, 1.38, 6.5], [2.23, 0.46, 7.77], [-0.01, 2.27, 9.12], [2.26, 1.37, 10.32], [2.2, 2.25, 12.9], [-0.01, 0.45, 14.23], [2.21, 1.37, 15.52], [-0.0, 2.27, 16.77], [2.22, 0.46, 18.09], [-0.0, 1.36, 19.38], [2.22, 2.27, 20.68], [-0.0, 0.45, 21.96], [2.23, 1.37, 23.25], [6.68, 1.37, 2.62], [4.45, 0.45, 3.91], [6.68, 2.28, 5.2], [4.45, 1.37, 6.49], [6.67, 0.46, 7.77], [4.45, 2.28, 9.05], [6.64, 1.37, 10.32], [4.45, 0.41, 11.57], [6.69, 2.25, 12.9], [4.45, 0.48, 14.27], [6.69, 1.37, 15.52], [4.45, 2.28, 16.81], [6.68, 0.46, 18.09], [4.45, 1.37, 19.39], [6.68, 2.27, 20.68], [4.45, 0.44, 21.96], [6.68, 1.37, 23.25], [6.68, 4.1, 2.62], [4.45, 3.18, 3.91], [6.68, 5.01, 5.19], [4.45, 4.1, 6.49], [6.69, 3.2, 7.78], [4.45, 5.01, 9.07], [6.69, 4.08, 10.35], [4.45, 3.21, 11.59], [6.67, 4.99, 12.91], [4.45, 3.18, 14.27], [6.7, 4.08, 15.52], [4.45, 5.0, 16.81], [6.68, 3.19, 18.09], [4.45, 4.09, 19.38], [6.68, 5.0, 20.68], [4.45, 3.18, 21.96], [6.68, 4.1, 23.25], [6.68, 6.83, 2.62], [4.45, 5.9, 3.91], [6.68, 7.74, 5.2], [4.45, 6.83, 6.49], [6.69, 5.92, 7.77], [4.45, 7.75, 9.06], [6.64, 6.82, 10.35], [4.45, 5.95, 11.58], [6.66, 7.72, 12.93], [4.45, 5.89, 14.3], [6.68, 6.82, 15.52], [4.45, 7.73, 16.81], [6.68, 5.92, 18.09], [4.45, 6.82, 19.39], [6.68, 7.73, 20.68], [4.45, 5.9, 21.96], [6.68, 6.83, 23.25], [11.14, 4.1, 2.62], [8.91, 3.18, 3.92], [11.14, 5.01, 5.19], [8.91, 4.09, 6.5], [11.13, 3.2, 7.78], [8.91, 5.0, 9.1], [11.13, 4.08, 10.35], [11.14, 5.0, 12.91], [8.9, 3.21, 14.16], [11.11, 4.08, 15.52], [8.91, 5.01, 16.78], [11.13, 3.19, 18.09], [8.91, 4.09, 19.38], [11.14, 5.0, 20.68], [8.91, 3.18, 21.96], [11.14, 4.1, 23.25], [11.14, 6.83, 2.62], [8.91, 5.91, 3.91], [11.14, 7.74, 5.2], [8.91, 6.82, 6.49], [11.13, 5.92, 7.77], [8.91, 7.73, 9.06], [11.17, 6.82, 10.34], [8.91, 5.88, 11.57], [11.15, 7.72, 12.93], [8.9, 5.94, 14.26], [11.13, 6.82, 15.52], [8.91, 7.75, 16.81], [11.13, 5.92, 18.09], [8.91, 6.82, 19.38], [11.14, 7.73, 20.68], [8.91, 5.9, 21.96], [11.14, 6.83, 23.25], [-0.0, 0.75, 11.6]], "top_of_the_easiest_route_A": [[2.23, 0.47, 0.0], [0.0, 2.27, 1.36], [0.0, 2.27, 24.51], [6.68, 0.47, 0.0], [4.46, 2.27, 1.36], [4.46, 2.27, 24.51], [6.68, 3.2, 0.0], [4.46, 5.0, 1.36], [4.46, 5.0, 24.51], [6.68, 5.92, 0.0], [4.46, 7.73, 1.36], [4.46, 7.73, 24.51], [11.14, 3.2, 0.0], [8.91, 5.0, 1.36], [8.91, 5.0, 24.51], [11.14, 5.92, 0.0], [8.91, 7.73, 1.36], [8.91, 7.73, 24.51], [2.23, 1.38, 2.62], [-0.0, 0.47, 3.91], [2.22, 2.3, 5.19], [-0.0, 1.41, 6.48], [2.23, 0.51, 7.78], [-0.01, 2.31, 9.11], [2.23, 1.44, 10.33], [2.25, 2.29, 12.88], [2.25, 1.3, 15.55], [-0.0, 2.2, 16.88], [2.23, 0.41, 18.11], [-0.0, 1.33, 19.4], [2.22, 2.24, 20.69], [-0.0, 0.42, 21.96], [2.23, 1.36, 23.26], [6.68, 1.39, 2.62], [4.46, 0.47, 3.91], [6.68, 2.31, 5.2], [4.45, 1.41, 6.49], [6.68, 0.51, 7.78], [4.45, 2.35, 9.05], [6.67, 1.43, 10.33], [4.45, 0.52, 11.57], [6.65, 2.29, 12.88], [4.45, 0.35, 14.24], [6.65, 1.3, 15.55], [4.45, 2.22, 16.82], [6.68, 0.41, 18.1], [4.45, 1.32, 19.39], [6.68, 2.24, 20.68], [4.45, 0.43, 21.96], [6.68, 1.36, 23.25], [6.68, 4.11, 2.62], [4.45, 3.2, 3.91], [6.68, 5.04, 5.19], [4.45, 4.14, 6.49], [6.69, 3.24, 7.78], [4.45, 5.06, 9.06], [6.68, 4.16, 10.34], [4.45, 3.26, 11.6], [6.67, 5.0, 12.98], [4.45, 3.15, 14.3], [6.7, 4.01, 15.53], [4.45, 4.96, 16.82], [6.67, 3.14, 18.1], [4.45, 4.06, 19.38], [6.68, 4.98, 20.68], [4.45, 3.16, 21.97], [6.68, 4.09, 23.25], [6.68, 6.84, 2.62], [4.45, 5.93, 3.91], [6.68, 7.76, 5.2], [4.45, 6.87, 6.49], [6.68, 5.97, 7.78], [4.45, 7.8, 9.06], [6.64, 6.9, 10.38], [4.45, 5.98, 11.59], [6.63, 7.71, 12.99], [4.45, 5.84, 14.32], [6.66, 6.76, 15.53], [4.45, 7.71, 16.76], [6.68, 5.87, 18.09], [4.45, 6.79, 19.37], [6.68, 7.7, 20.68], [4.45, 5.88, 21.96], [6.68, 6.82, 23.26], [11.14, 4.11, 2.62], [8.91, 3.2, 3.91], [11.14, 5.04, 5.19], [8.91, 4.13, 6.5], [11.13, 3.25, 7.78], [8.91, 5.1, 9.07], [11.13, 4.16, 10.34], [8.9, 3.37, 11.62], [11.14, 5.0, 12.98], [8.91, 2.21, 14.26], [11.11, 4.0, 15.53], [8.91, 4.93, 16.77], [11.15, 3.15, 18.1], [8.91, 4.06, 19.39], [11.14, 4.98, 20.68], [8.91, 3.16, 21.96], [11.14, 4.09, 23.25], [11.14, 6.84, 2.62], [8.91, 5.92, 3.91], [11.14, 7.76, 5.2], [8.91, 6.86, 6.48], [11.13, 5.97, 7.78], [8.91, 7.8, 9.07], [11.18, 6.9, 10.38], [8.9, 6.05, 11.62], [11.17, 7.71, 12.99], [8.9, 5.81, 14.29], [11.16, 6.76, 15.53], [8.91, 7.67, 16.81], [11.14, 5.87, 18.09], [8.91, 6.77, 19.38], [11.14, 7.7, 20.68], [8.91, 5.89, 21.97], [11.14, 6.82, 23.26], [-0.01, 0.62, 11.74]]}, "run_times": ["search for forms and paths on the learned potential PET-MAD, 14 runs (119 to 129 atoms): 2 to 3,545 s each on 8 vCPUs (AMD EPYC, Intel Xeon).", "search for forms and paths on the learned potential PET-MAD, 2 runs (119 to 121 atoms): 410 to 3,479 s each on 16 vCPUs (AMD EPYC, Intel Xeon).", "force constants on the learned potential PET-MAD, from which DFT's optimiser starts, 8 runs (119 to 120 atoms): 26 to 120 s each on 8 vCPUs (AMD EPYC, Intel Xeon).", "r²SCAN relaxations of forms, paths and saddles in the DFT code, 9 runs (119 to 120 atoms): 17 to 91 s each on one H100.", "r²SCAN single point, with a search for lower electronic states, in the DFT code, 20 runs (119 to 128 atoms): 32 to 54 s each on one H100.", "PBEsol stresses of the perfect crystal, for its lattice, in the DFT code (1 atoms): 5 s on 16 vCPUs (AMD EPYC).", "PBEsol single point, with a search for lower electronic states, in the DFT code, 8 runs (119 to 128 atoms): 19 to 24 s each on one H100.", "RPBE stresses of the perfect crystal, for its lattice, in the DFT code (1 atoms): 4 s on 16 vCPUs (AMD EPYC).", "RPBE single point, with a search for lower electronic states, in the DFT code, 8 runs (119 to 128 atoms): 17 to 23 s each on one H100.", "r²SCAN single point, with a search for lower electronic states, in the DFT code (120 atoms): 39 s on one H200.", "PBEsol single point, with a search for lower electronic states, in the DFT code (120 atoms): 22 s on one H200.", "RPBE single point, with a search for lower electronic states, in the DFT code (120 atoms): 23 s on one H200.", "r²SCAN relaxations of forms, paths and saddles in the DFT code, 7 runs (127 to 128 atoms): 425 to 1,130 s each on 8 vCPUs (AMD EPYC 9755).", "r²SCAN single point, with a search for lower electronic states, in the DFT code (128 atoms): 265 s on 16 vCPUs (AMD EPYC).", "PBEsol single point, with a search for lower electronic states, in the DFT code (128 atoms): 143 s on 16 vCPUs (AMD EPYC).", "RPBE single point, with a search for lower electronic states, in the DFT code (128 atoms): 108 s on 16 vCPUs (AMD EPYC)."]}